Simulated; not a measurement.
{"property": "segregation of a dopant, solute or vacancy to a planar fault", "host": "GaN", "host_structure": "wurtzite", "fault": "I1 stacking fault on (0 0 0 1)", "guest": "Si on a site of Ga, at a charge of +1", "series": ["Guests on sites of Ga at the I1 stacking fault on (0 0 0 1) in wurtzite GaN"], "definition": "A segregation energy is that of the cell with the guest at a site, less that with it at the reference, 11.3 Å from the fault's middle. A negative one means that the fault binds the guest. The cell has a uniform background of opposite charge, and no free carriers. The record is for this charge alone, which needn't be the stable one. The fault is polar: in r²SCAN an electron's potential energy steps by −0.092 eV across it, as the height rises towards the cation face. So a positive guest lies 0.092 eV higher anywhere above the fault, until free carriers screen the step. Its energies are shifted to count from the crystal on the other side, with the repeated cell's own field taken out. Every method takes r²SCAN's step, so they agree more than they otherwise would.", "method": "r²SCAN, with plane waves and PAW, in a fixed periodic cell of 216 sites, in which the faults lie 23 Å apart and the guest 11.0 Å from its images. The learned potential PET-MAD, which knows no charge, relaxed 24 starts, with the guest or its neighbours pushed off each site. r²SCAN relaxed every atom, from each ideal site, shaken and without symmetry. The plane waves faded out smoothly about a cutoff of 510 eV, with Gaussian smearing of 0.01 eV, and energies are taken to zero width. The k-mesh was 2×2×1, shifted off Γ. The DFT code's search for lower electronic states ran on each final structure, and included magnetic ones. HSE06 and PBEsol repeated the main sites as single points on r²SCAN's structures, at 480 and 480 eV. The structures were scaled by 1.000 for PBEsol, which brings the pure host to that functional's own volume. There is no spin–orbit coupling, and no vibration or temperature. Neighbours are listed out to 2.37 Å, or to 1.22 times the nearest one's distance if that is more.", "known_errors": "No segregation energy has been checked against a measurement. Wider or longer cells moved ten guests' energies by 0.003 eV (3%) on average, and at most by 0.019. A search with about three times the starts, and harder shakes, changed one of 32 cases drawn at random by over 0.01 eV: an interstitial H, by 0.08. None of those guests had a lone pair.", "segregation_energy_on_the_site_nearest_the_fault's_middle_eV": {"r2SCAN": 0.003, "HSE06": 0.002, "PBEsol": 0.001}, "agreement": "Every method is within 0.01 of zero.", "lowest_site_near_the_fault": {"height_ang": -3.57, "segregation_energy_eV": {"r2SCAN": -0.001, "HSE06": -0.004, "PBEsol": 0.002}}, "sites": [{"height_ang": -0.98, "segregation_energy_eV": {"r2SCAN": 0.003, "HSE06": 0.002, "PBEsol": 0.001}, "r2SCAN": {"without_the_guest": {"stacking": "cubic", "neighbours_ang": "3 N at 1.946, 1 N at 1.955", "bader_charge_e": 1.66}, "neighbours_ang": "4 N at 1.783", "move_off_the_site_ang": 0.0, "bader_charge_e": 3.14, "gap_on_a_mesh_that_misses_the_band_edges_eV": 2.92}}, {"height_ang": 1.62, "segregation_energy_eV": {"r2SCAN": 0.085, "HSE06": 0.087, "PBEsol": 0.085}, "r2SCAN": {"without_the_guest": {"stacking": "hexagonal", "neighbours_ang": "3 N at 1.947, 1 N at 1.953", "bader_charge_e": 1.66}, "neighbours_ang": "4 N at 1.784", "move_off_the_site_ang": 0.0, "bader_charge_e": 3.13, "gap_on_a_mesh_that_misses_the_band_edges_eV": 2.89}}, {"height_ang": -3.57, "segregation_energy_eV": {"r2SCAN": -0.001, "HSE06": -0.004, "PBEsol": 0.002}, "r2SCAN": {"without_the_guest": {"stacking": "hexagonal", "neighbours_ang": "3 N at 1.946, 1 N at 1.953", "bader_charge_e": 1.67}, "neighbours_ang": "4 N at 1.783", "move_off_the_site_ang": 0.0, "bader_charge_e": 3.14, "gap_on_a_mesh_that_misses_the_band_edges_eV": 2.95}}, {"height_ang": 4.21, "segregation_energy_eV": {"r2SCAN": 0.094}, "r2SCAN": {"without_the_guest": {"stacking": "hexagonal", "neighbours_ang": "3 N at 1.946, 1 N at 1.953", "bader_charge_e": 1.67}, "neighbours_ang": "4 N at 1.783", "move_off_the_site_ang": 0.0, "bader_charge_e": 3.14, "gap_on_a_mesh_that_misses_the_band_edges_eV": 2.9}}, {"height_ang": 9.39, "segregation_energy_eV": {"r2SCAN": 0.093}, "r2SCAN": {"without_the_guest": {"stacking": "hexagonal", "neighbours_ang": "3 N at 1.946, 1 N at 1.953", "bader_charge_e": 1.67}, "neighbours_ang": "4 N at 1.783", "move_off_the_site_ang": 0.0, "bader_charge_e": 3.14, "gap_on_a_mesh_that_misses_the_band_edges_eV": 2.93}}, {"height_ang": -11.35, "role": "the reference", "stands_at_eV": 0.0, "r2SCAN": {"without_the_guest": {"stacking": "hexagonal", "neighbours_ang": "3 N at 1.946, 1 N at 1.953", "bader_charge_e": 1.67}, "neighbours_ang": "4 N at 1.783", "move_off_the_site_ang": 0.0, "bader_charge_e": 3.14, "gap_on_a_mesh_that_misses_the_band_edges_eV": 2.96}}], "clean_fault_r2SCAN": {"energy_mJ_per_m2": 25.0, "expansion_along_the_normal_ang": 0.005, "volume_for_each_site_ang3": 11.38}, "perfect_crystal_r2SCAN": {"space_group": "P6_3mc (186)", "unstrained_cell_to_which_the_indices_refer": {"a_ang": 3.184, "b_ang": 3.184, "c_ang": 5.184, "alpha": 90.0, "beta": 90.0, "gamma": 120.0}, "bulk_modulus_at_fixed_shape_and_sites_GPa": 197, "unstrained_gap_eV": 2.37}, "structures_r2SCAN": {"about": "The atoms are those nearest the guest, in Å from it, with z along the fault's normal.", "cell_ang": [[9.551, -5.514, 0.0], [0.0, 11.029, 0.0], [-1.592, 0.919, 23.334]], "at_a_height_of_-0.98_ang": ["Si 0.000 0.000 0.000", "N 1.457 -0.841 -0.586", "N -1.457 -0.841 -0.586", "N 0.000 1.682 -0.586", "N 0.000 0.000 1.785", "Ga 1.574 -0.909 -2.598", "Ga 0.000 -1.845 2.579", "Ga 1.598 0.923 2.579", "Ga -1.574 -0.909 -2.598", "Ga 0.000 1.817 -2.598", "Ga -1.598 0.923 2.579", "Ga 1.600 2.740 0.009", "Ga 3.173 0.016 0.009", "Ga -1.573 -2.756 0.009", "Ga 1.573 -2.756 0.009", "Ga -3.173 0.016 0.009", "Ga -1.600 2.740 0.009", "N 0.000 0.000 -3.246"], "at_the_reference": ["Si 0.000 0.000 0.000", "N -1.457 -0.841 -0.589", "N 1.457 -0.841 -0.589", "N 0.000 1.682 -0.589", "N 0.000 0.000 1.786", "Ga -1.598 -0.922 2.575", "Ga 1.598 -0.922 2.575", "Ga 0.000 1.845 2.575", "Ga -1.574 -0.909 -2.600", "Ga 1.574 -0.909 -2.600", "Ga 0.000 1.818 -2.600", "Ga 1.603 2.739 0.009", "Ga 3.174 0.019 0.009", "Ga -1.570 -2.758 0.009", "Ga 1.570 -2.758 0.009", "Ga -3.174 0.019 0.009", "Ga -1.603 2.739 0.009", "N 0.000 0.000 -3.248"]}, "run_times": ["r²SCAN relaxation of the perfect crystal, in the DFT code (4 atoms): 12 s on 8 vCPUs (AMD EPYC).", "r²SCAN relaxation of a fault, with single points of it and of the perfect crystal, in the DFT code, 2 runs (18 to 38 atoms): 34 to 127 s each on 16 vCPUs (AMD EPYC).", "a search of a guest's sites and forms on the learned potential PET-MAD (216 atoms): 176 s on 16 vCPUs (AMD EPYC).", "r²SCAN runs of the wide cell without a guest, in the DFT code, 2 runs (216 atoms): 79 to 105 s each on 16 vCPUs (AMD EPYC, Intel Xeon).", "r²SCAN relaxation and single point of a guest at one site, in the DFT code, 6 runs (216 atoms): 380 to 897 s each on 16 vCPUs (AMD EPYC, Intel Xeon).", "HSE06 single points on r²SCAN's structures, in the DFT code (216 atoms): 5,047 s on 32 vCPUs (AMD EPYC 9755).", "PBEsol search for the perfect crystal's volume, in the DFT code (4 atoms): 4 s on 8 vCPUs (AMD EPYC).", "PBEsol single points on r²SCAN's structures, in the DFT code, 4 runs (216 atoms): 215 to 263 s each on 16 vCPUs (AMD EPYC, Intel Xeon)."]}